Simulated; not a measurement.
{"series": "Core-level shifts of the host's atoms around a guest on a site of B next to an interstitial H in zinc-blende BAs", "what_changes": "the guest and the charge, and with them at times the shape or the kind of site", "about": "These values are gathered from the members' own records, and the series may have further members that aren't given here. A pair of members is compared in the methods that have both. The methods disagree on it if two put it in opposite orders, each by more than any stated margin, and it's otherwise too close to tell if one is within that margin. Signs are counted likewise. A percentage is null where the mean size is within the margin. Agreement between methods doesn't show that they're right.", "quantities": [{"quantity": "the As 3d shift of any As that is bonded to H, or else of the defect's own As, or else of the one whose bonds it changes most, or if our count of bonds finds none, of the one within 5.5 Å that has the largest initial-state shift, against its own site in the perfect crystal (or, if it's on none, the mean of the sites), in eV", "methods_and_checks": ["Each is a ΔSCF shift in VASP, with a whole core hole, on r²SCAN's structure in a cell of 216 sites, and is positive for a higher binding energy. A small v is a vacancy. This method missed its lab check: r²SCAN's shifts of hosts' atoms were a mean 56% off those measured for the same bonds at surfaces, at interfaces and in films, mostly too large at charged defects and too small at neutral ones, and its shifts of guests were 89% off. That of Si–H in silicon had the wrong sign, and no metal's line was checked. This PAW file for As freezes the shallow 3d shell that holds the hole, which can put its shifts off, above all beside O or F. With one k-point, atoms that should be alike beside a deep defect in silicon can differ in their places and shifts, and the most shifted of them is the one given. This host has shown the same error."], "members": [{"member": "Be_B–H_i(0)", "note": "The As is on or near a site of its own, 1.6 Å from the nearest part of the defect, and has 1 H at 1.63 Å, 3 B at 2.06 to 2.07 Å and 1 Be at 2.44 Å. Another As shifts the other way, by -0.50 eV in r²SCAN.", "r²SCAN": 0.41, "HSE06": 0.46, "PBEsol": 0.38}, {"member": "Si_B–H_i(0)", "note": "The As is on or near a site of its own, 2.4 Å from the nearest part of the defect, and has 3 B at 2.07 Å and 1 Si at 2.43 Å.", "r²SCAN": -0.36, "HSE06": -0.37, "PBEsol": -0.33}], "agreement": {"margin": 0.1, "all methods": {"on_each_member's_sign": {"agree": 2, "disagree": 0}, "on_each_pair's_order": {"agree": 1, "disagree": 0}}, "HSE06 against r²SCAN": {"on_each_member's_sign": {"agree": 2, "disagree": 0}, "on_each_pair's_order": {"agree": 1, "disagree": 0}, "mean_difference": 0.02, "mean_absolute_difference_as_percent_of_the_mean_size": 7.8, "mean_absolute_difference_in_changes_between_members_as_percent_of_their_mean_size": 7.8}, "PBEsol against r²SCAN": {"on_each_member's_sign": {"agree": 2, "disagree": 0}, "on_each_pair's_order": {"agree": 1, "disagree": 0}, "mean_difference": 0.0, "mean_absolute_difference_as_percent_of_the_mean_size": 7.8, "mean_absolute_difference_in_changes_between_members_as_percent_of_their_mean_size": 7.8}}}]}